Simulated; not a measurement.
{"formula": "Ba5IrSb2", "space_group": "Pnma", "property": "orbital make-up of the electronic states", "method": {"name": "r²SCAN+rVV10, with Löwdin's projections of the states", "program": "our DFT code", "known_error": "In our tests on 61 crystals, our DFT code and VASP agreed within 0.05 eV on a centre and 1 point on a share nine times in ten, but another choice of orbitals often changes a share by 10 to 60% of itself, and typically moves a centre by 0.1 eV, or by 0.3 for an early metal's d and 0.7 for a metal's p."}, "notes": ["Our DFT code projects the states on free atoms' orbitals, made orthogonal by Löwdin's method, and our own script averages over energy, so counts and shares are approximate.", "A shell's centre is the mean energy of the middle 80% of its filled states, over all its element's atoms, and its marks are the means around their 10% and 90% points. Its count includes its share of the bonds, so a formally empty shell has one too.", "Energies are from the Fermi level, and states are counted down to −12 eV, or −17 for Ba 5p, Sb 5s and Sb 5p. A shell may have gaps between its marks, so its centre is a mean and needn't be a level. Weight in a distant band can pull a mark far out, and the centre too.", "Densities of states are of both spins, and are converged to about 5%, except beside narrow peaks and in dips. Those at the Fermi level are averaged over about 0.1 eV, so beside a steep edge they take in its tail.", "The rest of the states lies in shells that aren't named, such as most elements' outer s, or in no orbital, as between the atoms. Most metals' empty p shells aren't projected on, so their neighbours' counts and shares take in part of that weight.", "The empty d shell of Ba is projected on for the shares, and not for the counts.", "The d shell of Ba is wide enough to take in part of the neighbours' states, so its weight at the Fermi level can be too high.", "These states are calculated without spin–orbit coupling, which would split Ba 5p, Ir 5d and Sb 5p."], "structure": {"cell": {"a": 13.621, "b": 10.127, "c": 8.841}, "sites": [["Ba", "4c", 0.0024, 0.25, 0.0401], ["Ba", "4c", 0.1944, 0.25, 0.628], ["Ba", "4c", 0.2997, 0.25, 0.1448], ["Ba", "8d", 0.0726, 0.5125, 0.315], ["Ir", "4c", 0.0129, 0.25, 0.4415], ["Sb", "8d", 0.1698, 0.0049, 0.9257]], "relaxed_in": "r²SCAN+rVV10", "starting_structure": "a guess, made by putting other elements into another crystal's structure, and relaxing or resizing it with learned potentials"}, "values": {"filled_shells": {"Ba 5p": {"electrons_per_atom": 6.0, "centre_eV": -14.06, "lower_mark_eV": -14.6, "upper_mark_eV": -13.8}, "Ir 5d": {"electrons_per_atom": 8.8, "centre_eV": -2.01, "lower_mark_eV": -2.3, "upper_mark_eV": -1.7}, "Sb 5s": {"electrons_per_atom": 1.8, "centre_eV": -8.55, "lower_mark_eV": -8.8, "upper_mark_eV": -8.4}, "Sb 5p": {"electrons_per_atom": 4.9, "centre_eV": -1.76, "lower_mark_eV": -2.5, "upper_mark_eV": -1.2}}, "states_at_the_fermi_level_per_eV_per_atom": 0.19, "mean_states_per_eV_per_atom_in_ranges_from_the_fermi_level": {"−1.5 to 0 eV": 0.42, "−0.3 to 0 eV": 0.2, "0 to 0.3 eV": 0.25, "0 to 1.5 eV": 0.76}, "shares_at_the_fermi_level_percent": {"Ba 5d": 67, "Sb 5p": 5, "Ir 5d": 4, "the rest": 24}, "states_at_the_fermi_level_per_eV_per_atom_of_its_element": {"Ba 5d": 0.21, "Ir 5d": 0.069, "Sb 5s": 0.001, "Sb 5p": 0.037}}, "ground_state": {"method": "r²SCAN+rVV10", "program": "our DFT code", "energy_above_hull_meV_per_atom": 0, "magnetic_order": "none"}, "notes_on_the_results": {"notes": ["Within 1.5 eV of the Fermi level the density of states, per eV and atom and averaged over about 0.1 eV, is highest (1.62) at the lower end of that range. Within 1.5 eV of the Fermi level it is lowest (0.020) at −0.80 eV."]}, "run_times": {"this_property": ["Our DFT code, r²SCAN+rVV10 single point with density of states, 2 runs (32 atoms, 48 k-points, 280-point k-mesh for the density of states): 6.4 to 8.2 min each on 16 vCPUs (Intel Xeon).", "Of these, the runs added for the analysis of the shells (methods run: r²SCAN+rVV10) used 1.7 vCPU-hours.", "Of these, the runs added for the analysis of the Fermi level (methods run: r²SCAN+rVV10) used 2.2 vCPU-hours.", "A calculation may also rest on runs that weren't added for it."]}}